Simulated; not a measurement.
{"series": "Thermal ALD from Co(acac)2 and Si3H8", "what_changes": "the film or its face", "about": "These values are gathered from the members' own records, and the series may have further members that aren't given here. A pair of members is compared in the methods that have both. The methods disagree on it if two put it in opposite orders, each by more than any stated margin, and it's otherwise too close to tell if one is within that margin. Signs are counted likewise. A percentage is null where the mean size is within the margin. Agreement between methods doesn't show that they're right.", "quantities": [{"quantity": "the lowest temperature at which the precursor by itself goes on depositing its metal, or a carbide, nitride, oxide or phosphide of it, in K", "methods_and_checks": ["Our own mean-field simulations of thermal ALD on one face of the film, every 25 °C from 50 to 650 °C, with rate constants from plane-wave DFT: rev-vdW-DF2's structures and vibrations, and each functional's single points. Doses are 10 Pa of the precursor for 2 s and 100 Pa of each co-reactant for 10 s. optB88-vdW is close kin to rev-vdW-DF2, and RPBE has no dispersion, which can give a molecule a false barrier to landing. The model has only the film's own surface and buries free carbon only where a quantity says so, so it can miss the decomposition that ends a real window. It assumes that by-products never return, so that an uphill cycle can run, that a dose of Si or B limits itself, and that just one layer of a compound film can react in a cycle, and mixes freely. It also assumes that H and a co-reactant's own species don't crowd the precursor's, though in DFT's layers they do. Many windows rest on that, so a note gives rev-vdW-DF2's value with shared crowding where it differs. Each cycle has its own list of steps, whose choice can change a carbon-bearing precursor's growth hundreds of times, and decide whether there is any. A full layer can jam, since a step's products need their whole size in it, which can give a false lack of growth. Growth can be very sensitive to those sizes: making one residue 7% smaller cut one cycle's a hundredfold, and giving fragments that differ only in H their own sizes, in place of one, moved some onsets by over 200 K, in several functionals alike. Growth counts as the film's where it's near its composition, the precursor doesn't go on depositing with its residues, and no one foreign solid stays favoured, with over one atom a nm² of its foreign elements on the face, through all the doses (in unlimited growth, the precursor's) of the last cycle, or of most of the last ones where they swing. One usually is after some dose, so a real film may be impure. Growth doesn't count as self-limited where a longer dose of the precursor, or of a co-reactant with Al or Zn, was found to raise the deposit steeply, to several layers. All four functionals put every checked deposition from a halide, a carbonyl or RuO4 too far uphill, by about half of its enthalpy's mean size, so a lack of growth, or etching, may be false even where they agree. This model missed our pass mark against published processes (70% of each outcome right, and temperatures within 50 K, better than guessing their median and 75% in order). So did an earlier version, whose cases guided its changes. It ran at its own doses, on flat faces, and is fitted to no case, but wasn't built blind to any. Growth counted, self-limited or not, at any temperature that the paper tried, unless one foreign solid stayed favoured. The figures are rev-vdW-DF2's. Its new cases are too few for a pass. Of 6 processes that grew the metal, it grew it in 3, but all of those are just old cases with one more dose. In 6 that grew an oxide or a nitride, it grew no metal, but nothing else either. For 7 precursors, its temperatures of decomposition were a mean 219 K from the published ones (42% of the absolute temperature; +162 K with its sign), or 120 K (23%; +40 K) if their carbon can become graphite, against 85 K for guessing their median. Many of the published ones are only upper bounds, and one is disputed. On the old cases, which are no test of the changes, it grew the metal in 19 of the 24 that did (RPBE in 4, and rev-vdW-DF2 in 2 if every adsorbate crowds every other), and wrongly in 3 of the 11 that didn't. It was off by 78 K (16%; +58 K) in 18 lowest reported temperatures of growth, against 47 K for guessing, and by 267 K (50%; +255 K) in 8 of decomposition, or 126 K (24%; +37 K) with graphite, against 86 K. Temperatures outside 50 to 650 °C count as those ends, and without graphite 9 of the 15 precursors didn't decompose below 650 °C. Most of the processes that grew the metal burn the ligands of Ru, Rh or Ir, and none confirms the model's growth from a chloride, or of a silicide or an aluminide. The model also missed our pass mark on published processes for Co, Cu, Ni, Pt, W and four nitrides, with no silicide or aluminide among them. They were listed beforehand, but the model was then changed after runs on closely related cycles, and a few weren't calculated. In rev-vdW-DF2 it grew the metal in 13 of 15 that did (7 if every adsorbate crowds every other, and 4 in RPBE), though two of those were only a Cu precursor's own decomposition. The count stayed at 13 until more of nitrogen's steps were added, which made it 14, but that came after these results had been seen, so the gain is no test. It grew the metal in just 2 of 12 more that had been set aside as poorer tests. It grew a conducting nitride in 2 of 10 that did, and only from 450 °C. Of 28 that gave an oxide, another nitride or nothing, it wrongly grew the conductor in 11 (4 with that crowding), and nothing in 14. With O₂ or O₃ as the only co-reactant, all 12 processes of Co, Cu, Ni and W really gave oxides, but it gave the metal in 7. It was off by a mean 122 K (23% of the absolute temperature; +89 K with its sign) in 11 lowest reported temperatures of growth, most of all on the nitrides, against 79 K for guessing their median. In 11 temperatures of decomposition, many only bounds and none on Cu or Ni, it was off by 264 K (51%; +264 K), or 135 K (26%; +84 K) with graphite, against 66 K. Those figures count as 650 °C the 2 that didn't grow below that, and the 7 that didn't decompose (1 with graphite)."], "members": [{"member": "CoSi(100)", "note": "No temperature can be given in r²SCAN+rVV10, optB88-vdW and RPBE. With shared crowding, 648 K. Any metal from the precursor by itself grows at this compound face's rates, though it would soon cover the face, so such growth may be false. The precursor's carbon has no sink in the model's main runs, so any that stays shuts the face, and limits the growth by assumption. A lack of deposition by the precursor alone, or a window's upper end, is therefore no sign that it's stable. In the other limit, if its carbon can also become graphite with no barrier, which may be too easy, the precursor alone still stops up to 650 °C in rev-vdW-DF2. Other residues, or fragments that don't reach bare C, can still shut the face, so that is no sign of stability either. Each functional takes free Co(acac)2 at its own lowest spin, with 1 unpaired electron in rev-vdW-DF2, but 3 in r²SCAN+rVV10. On the face they all began from rev-vdW-DF2's spin, so one that favours another may bind it too weakly, by up to several tenths of an eV.", "rev-vdW-DF2": 773.0}, {"member": "CoSi₂(110)", "note": "No temperature can be given in rev-vdW-DF2, r²SCAN+rVV10, optB88-vdW and RPBE. The precursor's carbon has no sink in the model's main runs, so any that stays shuts the face, and limits the growth by assumption. A lack of deposition by the precursor alone, or a window's upper end, is therefore no sign that it's stable. In the other limit, if its carbon can also become graphite with no barrier, which may be too easy, the precursor alone still stops up to 650 °C in rev-vdW-DF2. Other residues, or fragments that don't reach bare C, can still shut the face, so that is no sign of stability either. Each functional takes free Co(acac)2 at its own lowest spin, with 1 unpaired electron in rev-vdW-DF2, but 3 in r²SCAN+rVV10. On the face they all began from rev-vdW-DF2's spin, so one that favours another may bind it too weakly, by up to several tenths of an eV."}, {"member": "CoSi₂(111)", "note": "No temperature can be given in RPBE. With shared crowding, 773 K. Any metal from the precursor by itself grows at this compound face's rates, though it would soon cover the face, so such growth may be false. The precursor's carbon has no sink in the model's main runs, so any that stays shuts the face, and limits the growth by assumption. A lack of deposition by the precursor alone, or a window's upper end, is therefore no sign that it's stable. In the other limit, if its carbon can also become graphite with no barrier, which may be too easy, the precursor alone still stops up to 650 °C in rev-vdW-DF2. Other residues, or fragments that don't reach bare C, can still shut the face, so that is no sign of stability either. Each functional takes free Co(acac)2 at its own lowest spin, with 1 unpaired electron in rev-vdW-DF2, but 3 in r²SCAN+rVV10. On the face they all began from rev-vdW-DF2's spin, so one that favours another may bind it too weakly, by up to several tenths of an eV. Near or below the simulated amounts of O*, DFT's layers rebuild the face or react, so their saturation is unsure, and a real face may go on reacting.", "rev-vdW-DF2": 748.0, "r²SCAN+rVV10": 823.0, "optB88-vdW": 798.0}]}, {"quantity": "the lowest temperature at which one dose of the precursor by itself leaves a C atom a nm² in broken ligands, in K", "methods_and_checks": ["Our own mean-field simulations of thermal ALD on one face of the film, every 25 °C from 50 to 650 °C, with rate constants from plane-wave DFT: rev-vdW-DF2's structures and vibrations, and each functional's single points. Doses are 10 Pa of the precursor for 2 s and 100 Pa of each co-reactant for 10 s. optB88-vdW is close kin to rev-vdW-DF2, and RPBE has no dispersion, which can give a molecule a false barrier to landing. The model has only the film's own surface and buries free carbon only where a quantity says so, so it can miss the decomposition that ends a real window. It assumes that by-products never return, so that an uphill cycle can run, that a dose of Si or B limits itself, and that just one layer of a compound film can react in a cycle, and mixes freely. It also assumes that H and a co-reactant's own species don't crowd the precursor's, though in DFT's layers they do. Many windows rest on that, so a note gives rev-vdW-DF2's value with shared crowding where it differs. Each cycle has its own list of steps, whose choice can change a carbon-bearing precursor's growth hundreds of times, and decide whether there is any. A full layer can jam, since a step's products need their whole size in it, which can give a false lack of growth. Growth can be very sensitive to those sizes: making one residue 7% smaller cut one cycle's a hundredfold, and giving fragments that differ only in H their own sizes, in place of one, moved some onsets by over 200 K, in several functionals alike. Growth counts as the film's where it's near its composition, the precursor doesn't go on depositing with its residues, and no one foreign solid stays favoured, with over one atom a nm² of its foreign elements on the face, through all the doses (in unlimited growth, the precursor's) of the last cycle, or of most of the last ones where they swing. One usually is after some dose, so a real film may be impure. Growth doesn't count as self-limited where a longer dose of the precursor, or of a co-reactant with Al or Zn, was found to raise the deposit steeply, to several layers. All four functionals put every checked deposition from a halide, a carbonyl or RuO4 too far uphill, by about half of its enthalpy's mean size, so a lack of growth, or etching, may be false even where they agree. This model missed our pass mark against published processes (70% of each outcome right, and temperatures within 50 K, better than guessing their median and 75% in order). So did an earlier version, whose cases guided its changes. It ran at its own doses, on flat faces, and is fitted to no case, but wasn't built blind to any. Growth counted, self-limited or not, at any temperature that the paper tried, unless one foreign solid stayed favoured. The figures are rev-vdW-DF2's. Its new cases are too few for a pass. Of 6 processes that grew the metal, it grew it in 3, but all of those are just old cases with one more dose. In 6 that grew an oxide or a nitride, it grew no metal, but nothing else either. For 7 precursors, its temperatures of decomposition were a mean 219 K from the published ones (42% of the absolute temperature; +162 K with its sign), or 120 K (23%; +40 K) if their carbon can become graphite, against 85 K for guessing their median. Many of the published ones are only upper bounds, and one is disputed. On the old cases, which are no test of the changes, it grew the metal in 19 of the 24 that did (RPBE in 4, and rev-vdW-DF2 in 2 if every adsorbate crowds every other), and wrongly in 3 of the 11 that didn't. It was off by 78 K (16%; +58 K) in 18 lowest reported temperatures of growth, against 47 K for guessing, and by 267 K (50%; +255 K) in 8 of decomposition, or 126 K (24%; +37 K) with graphite, against 86 K. Temperatures outside 50 to 650 °C count as those ends, and without graphite 9 of the 15 precursors didn't decompose below 650 °C. Most of the processes that grew the metal burn the ligands of Ru, Rh or Ir, and none confirms the model's growth from a chloride, or of a silicide or an aluminide. The model also missed our pass mark on published processes for Co, Cu, Ni, Pt, W and four nitrides, with no silicide or aluminide among them. They were listed beforehand, but the model was then changed after runs on closely related cycles, and a few weren't calculated. In rev-vdW-DF2 it grew the metal in 13 of 15 that did (7 if every adsorbate crowds every other, and 4 in RPBE), though two of those were only a Cu precursor's own decomposition. The count stayed at 13 until more of nitrogen's steps were added, which made it 14, but that came after these results had been seen, so the gain is no test. It grew the metal in just 2 of 12 more that had been set aside as poorer tests. It grew a conducting nitride in 2 of 10 that did, and only from 450 °C. Of 28 that gave an oxide, another nitride or nothing, it wrongly grew the conductor in 11 (4 with that crowding), and nothing in 14. With O₂ or O₃ as the only co-reactant, all 12 processes of Co, Cu, Ni and W really gave oxides, but it gave the metal in 7. It was off by a mean 122 K (23% of the absolute temperature; +89 K with its sign) in 11 lowest reported temperatures of growth, most of all on the nitrides, against 79 K for guessing their median. In 11 temperatures of decomposition, many only bounds and none on Cu or Ni, it was off by 264 K (51%; +264 K), or 135 K (26%; +84 K) with graphite, against 66 K. Those figures count as 650 °C the 2 that didn't grow below that, and the 7 that didn't decompose (1 with graphite)."], "members": [{"member": "CoSi(100)", "note": "None up to 923 K in RPBE. Perhaps lower in rev-vdW-DF2, r²SCAN+rVV10 and optB88-vdW. Any metal from the precursor by itself grows at this compound face's rates, though it would soon cover the face, so such growth may be false. The precursor's carbon has no sink in the model's main runs, so any that stays shuts the face, and limits the growth by assumption. A lack of deposition by the precursor alone, or a window's upper end, is therefore no sign that it's stable. In the other limit, if its carbon can also become graphite with no barrier, which may be too easy, the precursor alone still stops up to 650 °C in rev-vdW-DF2. Other residues, or fragments that don't reach bare C, can still shut the face, so that is no sign of stability either. Each functional takes free Co(acac)2 at its own lowest spin, with 1 unpaired electron in rev-vdW-DF2, but 3 in r²SCAN+rVV10. On the face they all began from rev-vdW-DF2's spin, so one that favours another may bind it too weakly, by up to several tenths of an eV.", "rev-vdW-DF2": 323.0, "r²SCAN+rVV10": 323.0, "optB88-vdW": 323.0}, {"member": "CoSi₂(110)", "note": "None up to 923 K in RPBE. Perhaps lower in rev-vdW-DF2, r²SCAN+rVV10 and optB88-vdW. The precursor's carbon has no sink in the model's main runs, so any that stays shuts the face, and limits the growth by assumption. A lack of deposition by the precursor alone, or a window's upper end, is therefore no sign that it's stable. In the other limit, if its carbon can also become graphite with no barrier, which may be too easy, the precursor alone still stops up to 650 °C in rev-vdW-DF2. Other residues, or fragments that don't reach bare C, can still shut the face, so that is no sign of stability either. Each functional takes free Co(acac)2 at its own lowest spin, with 1 unpaired electron in rev-vdW-DF2, but 3 in r²SCAN+rVV10. On the face they all began from rev-vdW-DF2's spin, so one that favours another may bind it too weakly, by up to several tenths of an eV.", "rev-vdW-DF2": 323.0, "r²SCAN+rVV10": 323.0, "optB88-vdW": 323.0}, {"member": "CoSi₂(111)", "note": "None up to 923 K in RPBE. Perhaps lower in rev-vdW-DF2, r²SCAN+rVV10 and optB88-vdW. Any metal from the precursor by itself grows at this compound face's rates, though it would soon cover the face, so such growth may be false. The precursor's carbon has no sink in the model's main runs, so any that stays shuts the face, and limits the growth by assumption. A lack of deposition by the precursor alone, or a window's upper end, is therefore no sign that it's stable. In the other limit, if its carbon can also become graphite with no barrier, which may be too easy, the precursor alone still stops up to 650 °C in rev-vdW-DF2. Other residues, or fragments that don't reach bare C, can still shut the face, so that is no sign of stability either. Each functional takes free Co(acac)2 at its own lowest spin, with 1 unpaired electron in rev-vdW-DF2, but 3 in r²SCAN+rVV10. On the face they all began from rev-vdW-DF2's spin, so one that favours another may bind it too weakly, by up to several tenths of an eV. Near or below the simulated amounts of O*, DFT's layers rebuild the face or react, so their saturation is unsure, and a real face may go on reacting.", "rev-vdW-DF2": 323.0, "r²SCAN+rVV10": 323.0, "optB88-vdW": 323.0}], "agreement": {"margin": 25.0, "all methods": {"on_each_member's_sign": {"agree": 3, "disagree": 0}, "on_each_pair's_order": {"agree": 0, "disagree": 0, "too_close_to_tell": 3}}, "r²SCAN+rVV10 against rev-vdW-DF2": {"on_each_member's_sign": {"agree": 3, "disagree": 0}, "on_each_pair's_order": {"agree": 0, "disagree": 0, "too_close_to_tell": 3}, "mean_difference": 0.0, "mean_absolute_difference_as_percent_of_the_mean_size": 0.0, "mean_absolute_difference_in_changes_between_members_as_percent_of_their_mean_size": null}, "optB88-vdW against rev-vdW-DF2": {"on_each_member's_sign": {"agree": 3, "disagree": 0}, "on_each_pair's_order": {"agree": 0, "disagree": 0, "too_close_to_tell": 3}, "mean_difference": 0.0, "mean_absolute_difference_as_percent_of_the_mean_size": 0.0, "mean_absolute_difference_in_changes_between_members_as_percent_of_their_mean_size": null}}}, {"quantity": "the width of the film's window of self-limited growth up to 400 °C, in K (25 for each temperature in it)", "methods_and_checks": ["Our own mean-field simulations of thermal ALD on one face of the film, every 25 °C from 50 to 650 °C, with rate constants from plane-wave DFT: rev-vdW-DF2's structures and vibrations, and each functional's single points. Doses are 10 Pa of the precursor for 2 s and 100 Pa of each co-reactant for 10 s. optB88-vdW is close kin to rev-vdW-DF2, and RPBE has no dispersion, which can give a molecule a false barrier to landing. The model has only the film's own surface and buries free carbon only where a quantity says so, so it can miss the decomposition that ends a real window. It assumes that by-products never return, so that an uphill cycle can run, that a dose of Si or B limits itself, and that just one layer of a compound film can react in a cycle, and mixes freely. It also assumes that H and a co-reactant's own species don't crowd the precursor's, though in DFT's layers they do. Many windows rest on that, so a note gives rev-vdW-DF2's value with shared crowding where it differs. Each cycle has its own list of steps, whose choice can change a carbon-bearing precursor's growth hundreds of times, and decide whether there is any. A full layer can jam, since a step's products need their whole size in it, which can give a false lack of growth. Growth can be very sensitive to those sizes: making one residue 7% smaller cut one cycle's a hundredfold, and giving fragments that differ only in H their own sizes, in place of one, moved some onsets by over 200 K, in several functionals alike. Growth counts as the film's where it's near its composition, the precursor doesn't go on depositing with its residues, and no one foreign solid stays favoured, with over one atom a nm² of its foreign elements on the face, through all the doses (in unlimited growth, the precursor's) of the last cycle, or of most of the last ones where they swing. One usually is after some dose, so a real film may be impure. Growth doesn't count as self-limited where a longer dose of the precursor, or of a co-reactant with Al or Zn, was found to raise the deposit steeply, to several layers. All four functionals put every checked deposition from a halide, a carbonyl or RuO4 too far uphill, by about half of its enthalpy's mean size, so a lack of growth, or etching, may be false even where they agree. This model missed our pass mark against published processes (70% of each outcome right, and temperatures within 50 K, better than guessing their median and 75% in order). So did an earlier version, whose cases guided its changes. It ran at its own doses, on flat faces, and is fitted to no case, but wasn't built blind to any. Growth counted, self-limited or not, at any temperature that the paper tried, unless one foreign solid stayed favoured. The figures are rev-vdW-DF2's. Its new cases are too few for a pass. Of 6 processes that grew the metal, it grew it in 3, but all of those are just old cases with one more dose. In 6 that grew an oxide or a nitride, it grew no metal, but nothing else either. For 7 precursors, its temperatures of decomposition were a mean 219 K from the published ones (42% of the absolute temperature; +162 K with its sign), or 120 K (23%; +40 K) if their carbon can become graphite, against 85 K for guessing their median. Many of the published ones are only upper bounds, and one is disputed. On the old cases, which are no test of the changes, it grew the metal in 19 of the 24 that did (RPBE in 4, and rev-vdW-DF2 in 2 if every adsorbate crowds every other), and wrongly in 3 of the 11 that didn't. It was off by 78 K (16%; +58 K) in 18 lowest reported temperatures of growth, against 47 K for guessing, and by 267 K (50%; +255 K) in 8 of decomposition, or 126 K (24%; +37 K) with graphite, against 86 K. Temperatures outside 50 to 650 °C count as those ends, and without graphite 9 of the 15 precursors didn't decompose below 650 °C. Most of the processes that grew the metal burn the ligands of Ru, Rh or Ir, and none confirms the model's growth from a chloride, or of a silicide or an aluminide. The model also missed our pass mark on published processes for Co, Cu, Ni, Pt, W and four nitrides, with no silicide or aluminide among them. They were listed beforehand, but the model was then changed after runs on closely related cycles, and a few weren't calculated. In rev-vdW-DF2 it grew the metal in 13 of 15 that did (7 if every adsorbate crowds every other, and 4 in RPBE), though two of those were only a Cu precursor's own decomposition. The count stayed at 13 until more of nitrogen's steps were added, which made it 14, but that came after these results had been seen, so the gain is no test. It grew the metal in just 2 of 12 more that had been set aside as poorer tests. It grew a conducting nitride in 2 of 10 that did, and only from 450 °C. Of 28 that gave an oxide, another nitride or nothing, it wrongly grew the conductor in 11 (4 with that crowding), and nothing in 14. With O₂ or O₃ as the only co-reactant, all 12 processes of Co, Cu, Ni and W really gave oxides, but it gave the metal in 7. It was off by a mean 122 K (23% of the absolute temperature; +89 K with its sign) in 11 lowest reported temperatures of growth, most of all on the nitrides, against 79 K for guessing their median. In 11 temperatures of decomposition, many only bounds and none on Cu or Ni, it was off by 264 K (51%; +264 K), or 135 K (26%; +84 K) with graphite, against 66 K. Those figures count as 650 °C the 2 that didn't grow below that, and the 7 that didn't decompose (1 with graphite)."], "members": [{"member": "CoSi(100)", "note": "Any metal from the precursor by itself grows at this compound face's rates, though it would soon cover the face, so such growth may be false. The precursor's carbon has no sink in the model's main runs, so any that stays shuts the face, and limits the growth by assumption. A lack of deposition by the precursor alone, or a window's upper end, is therefore no sign that it's stable. In the other limit, if its carbon can also become graphite with no barrier, which may be too easy, the precursor alone still stops up to 650 °C in rev-vdW-DF2. Other residues, or fragments that don't reach bare C, can still shut the face, so that is no sign of stability either. Each functional takes free Co(acac)2 at its own lowest spin, with 1 unpaired electron in rev-vdW-DF2, but 3 in r²SCAN+rVV10. On the face they all began from rev-vdW-DF2's spin, so one that favours another may bind it too weakly, by up to several tenths of an eV.", "rev-vdW-DF2": 0.0, "r²SCAN+rVV10": 0.0, "optB88-vdW": 0.0, "RPBE": 0.0}, {"member": "CoSi₂(110)", "note": "The precursor's carbon has no sink in the model's main runs, so any that stays shuts the face, and limits the growth by assumption. A lack of deposition by the precursor alone, or a window's upper end, is therefore no sign that it's stable. In the other limit, if its carbon can also become graphite with no barrier, which may be too easy, the precursor alone still stops up to 650 °C in rev-vdW-DF2. Other residues, or fragments that don't reach bare C, can still shut the face, so that is no sign of stability either. Each functional takes free Co(acac)2 at its own lowest spin, with 1 unpaired electron in rev-vdW-DF2, but 3 in r²SCAN+rVV10. On the face they all began from rev-vdW-DF2's spin, so one that favours another may bind it too weakly, by up to several tenths of an eV.", "rev-vdW-DF2": 0.0, "r²SCAN+rVV10": 0.0, "optB88-vdW": 0.0, "RPBE": 0.0}, {"member": "CoSi₂(111)", "note": "Any metal from the precursor by itself grows at this compound face's rates, though it would soon cover the face, so such growth may be false. The precursor's carbon has no sink in the model's main runs, so any that stays shuts the face, and limits the growth by assumption. A lack of deposition by the precursor alone, or a window's upper end, is therefore no sign that it's stable. In the other limit, if its carbon can also become graphite with no barrier, which may be too easy, the precursor alone still stops up to 650 °C in rev-vdW-DF2. Other residues, or fragments that don't reach bare C, can still shut the face, so that is no sign of stability either. Each functional takes free Co(acac)2 at its own lowest spin, with 1 unpaired electron in rev-vdW-DF2, but 3 in r²SCAN+rVV10. On the face they all began from rev-vdW-DF2's spin, so one that favours another may bind it too weakly, by up to several tenths of an eV. Near or below the simulated amounts of O*, DFT's layers rebuild the face or react, so their saturation is unsure, and a real face may go on reacting.", "rev-vdW-DF2": 0.0, "r²SCAN+rVV10": 0.0, "optB88-vdW": 0.0, "RPBE": 0.0}], "agreement": {"margin": 25.0, "all methods but RPBE": {"on_each_member's_sign": {"agree": 0, "disagree": 0, "too_close_to_tell": 3}, "on_each_pair's_order": {"agree": 0, "disagree": 0, "too_close_to_tell": 3}}, "all methods": {"on_each_member's_sign": {"agree": 0, "disagree": 0, "too_close_to_tell": 3}, "on_each_pair's_order": {"agree": 0, "disagree": 0, "too_close_to_tell": 3}}, "r²SCAN+rVV10 against rev-vdW-DF2": {"on_each_member's_sign": {"agree": 0, "disagree": 0, "too_close_to_tell": 3}, "on_each_pair's_order": {"agree": 0, "disagree": 0, "too_close_to_tell": 3}, "mean_difference": 0.0, "mean_absolute_difference_as_percent_of_the_mean_size": null, "mean_absolute_difference_in_changes_between_members_as_percent_of_their_mean_size": null}, "optB88-vdW against rev-vdW-DF2": {"on_each_member's_sign": {"agree": 0, "disagree": 0, "too_close_to_tell": 3}, "on_each_pair's_order": {"agree": 0, "disagree": 0, "too_close_to_tell": 3}, "mean_difference": 0.0, "mean_absolute_difference_as_percent_of_the_mean_size": null, "mean_absolute_difference_in_changes_between_members_as_percent_of_their_mean_size": null}, "RPBE against rev-vdW-DF2": {"on_each_member's_sign": {"agree": 0, "disagree": 0, "too_close_to_tell": 3}, "on_each_pair's_order": {"agree": 0, "disagree": 0, "too_close_to_tell": 3}, "mean_difference": 0.0, "mean_absolute_difference_as_percent_of_the_mean_size": null, "mean_absolute_difference_in_changes_between_members_as_percent_of_their_mean_size": null}}}]}